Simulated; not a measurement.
{"material": "P6₃/mmc Hf₂S(0001) on R-3m B(10-11)", "family": "metals on semiconductors and insulators", "design": {"substrate": "B", "film": "Hf2S", "fit": 1}, "method": "One abrupt interface between two stoichiometric slabs in vacuum, at 0 K, with the film strained to the substrate. Indices are on the axes of each space group's standard setting. Each crystal was relaxed beforehand in r²SCAN+rVV10 in VASP. The learned potential PET-MAD ranked its faces and endings, and with D3 chose the arrangement, and but for magnetic metals and some other magnets set the film's thinning and inner displacements and each slab's far face, which DFT holds as they are. r²SCAN+rVV10 in our DFT code (PAW, 480 eV, dipole correction) relaxed up to 6 Å on each side of the interface, and the same atoms of each slab alone, for up to three pairs of endings. The values are those of the pair with the highest work of separation less the cost of its two cuts, which is the potential's less what the bare slabs gain in DFT. That pair's bare substrate is then looked up in a table, made once beforehand, of the slabs that this library's calculations relaxed for the same cut of that face. The lowest in the same cell and on the same k-mesh is taken, unless one on another mesh, or in a smaller cell that tiles this one, is clearly lower. Any with more paired anions is passed over. The table's slab is run as it stands, in this cell and on this k-mesh, and here it's 0.31 J/m² lower than the search's own. So the work of separation, the substrate's bare levels and the dipole are that slab's. The bare film is the search's own, and may not be its lowest. The field that carries the joined cell's band edges to the interface is still fitted with the search's own slab. Band edges are those of the unstrained bulk crystals in HSE06, plus any spin–orbit shift, lined up by the atoms' potentials in each slab's middle, and followed to the interface along any field there.", "check_against_measurements": {"summary": "The barriers were compared with published measurements on 249 pairs, whatever face was measured and with a pair's two barriers related by its measured gap, and were 0.45 eV off for electrons and 0.53 for holes (root mean square), with the largest misses on wide gaps. Their differences between two substrates under one metal beat predicting none, though for electrons only narrowly without the gaps of over 5 eV, but those between two metals on one substrate didn't: they were 0.44 eV off against 0.38, though 70% of those measured at 0.2 eV or more had the right sign. The works were compared with those of 62 pairs, mostly from liquid drops on ceramics or glass and then raised by 28% (the median by which the solid metals' calculated surface energies exceed their liquids' measured surface tensions), and were 0.76 J/m² too high on average, most of all on nitrides, SiC and diamond, and their differences were worse than predicting none (1.04 against 0.54 J/m²). The dipole is unchecked. Where two metals' barriers were calculated to differ by 0.65 eV or more, the measured difference was typically a third of that, so a ranking of metals is the calculation's, and may not hold in real contacts. The 25 electron barriers that were calculated at 0.6 eV or less, with 1.5 eV or more for holes, were 0.5 eV too low on average. About a fifth of the library was added after this comparison: most of its magnets, ordered alloys and semimetals, every crystal of over 24 atoms, and those with Pr, Nd or a noble gas. Eleven electron barriers with those metals, seven of them Cr's, were then 0.77 eV off, or 0.43 without Cr on BN, which was 2.2 eV too low. Three more were stopped unfinished.", "properties": {"electron barrier": {"bar": "missed, with an error in a change of substrate of 0.63 eV, against a bar of 0.40 and 1.31 for predicting no change", "least_change_taken_as_resolved": "0.65 eV"}, "hole barrier": {"bar": "missed, with an error in a change of substrate of 0.80 eV, against a bar of 0.40 and 1.71 for predicting no change", "least_change_taken_as_resolved": "0.8 eV"}}, "failed": {"a barrier's change between two metals on one substrate": "an error of 0.44 eV, against a bar of 0.40 and 0.38 for predicting no change", "work of separation": "an error in a change of 1.04 J/m², against a bar of 0.45 and 0.54 for predicting no change"}}, "known_limit": "Against measurements of liquid metals on crystals with a gap, this method's works of separation did worse than predicting no change. They are those of ideal, clean faces, and can be many times the measured ones, above all on diamond, SiC and nitrides. Our DFT code often warns that a k-mesh, which is shifted off Γ, lacks the crystal's symmetry. For 107 bulk crystals with that warning, the HSE06 gaps were within 0.1 eV of VASP's. Its effect on the slabs is untested.", "warnings": ["Nothing tests how far the two crystals would react in time, or whether this interface could be grown. Other faces, endings or oxygen contents can give very different values."], "caution": "Some of these results are doubtful; see the notes after them.", "substrate": {"formula": "B", "space_group": "R-3m", "lattice_lengths_A": [4.896, 4.896, 12.508], "face": "(10-11)", "cells_in_the_ending": 1, "outer_planes_before_relaxing": "B₂, B₂ at 0.6 Å, B₄ at 1.5 Å, B₂ at 2.4 Å", "hse06_gap_eV": 2.05, "r2scan_rvv10_gap_without_spin_orbit_coupling_eV": 1.59, "spin_orbit_coupling_included": false, "bare_ionisation_energy_eV": 5.66, "bare_electron_affinity_eV": 3.61}, "film": {"formula": "Hf2S", "space_group": "P6_3/mmc", "lattice_lengths_A": [3.366, 3.366, 11.71], "face": "(0001)", "cells_in_the_ending": 1, "outer_planes_before_relaxing": "Hf, Hf at 2.3 Å", "on_the_relaxed_bare_face": "each element's outermost atom lies at a depth of 0.0 Å for Hf and 4.1 Å for S", "note": "The lattice lengths are the unstrained crystal's, and the bare levels the strained film's.", "bare_work_function_eV": null}, "fit": "9 cells of Hf₂S(0001) on 4 of B(10-11), with [2-1-10] along [1-210], in 86.2 Å² and 246 atoms; the film is strained by +0.7% and −3.0% in the plane and +0.7% along its normal", "values": {"electron_barrier_eV": 1.04, "hole_barrier_eV": 1.02, "work_of_separation_J_per_m2": 4.27, "shortest_distance_across_A": 2.21, "interface_dipole_eV": null}, "standard_errors": {}, "definitions": {"electron_barrier_eV": "The substrate's conduction edge less the Fermi level.", "hole_barrier_eV": "The Fermi level less the substrate's valence edge.", "work_of_separation_J_per_m2": "The energy to part the interface into two relaxed slabs, with the film still strained.", "shortest_distance_across_A": "The shortest distance between an atom of the substrate and one of the film.", "interface_dipole_eV": "How far joining raises the film's levels against the substrate's, from where a common vacuum level puts them."}, "search": ["the learned potential PET-MAD, with D3's dispersion, relaxed 32 placings of 2 pairs of endings, and has a work of separation of 4.84 J/m² for this one, against its own bare slabs", "B ends, before relaxing and in one cell of its face, in B₂, B₂ at 0.6 Å, B₄ at 1.5 Å, B₂ at 2.4 Å", "Hf₂S ends, before relaxing and in one cell of its face, in Hf, Hf at 2.3 Å"], "other_endings": [], "bonding": "shortest distance across 2.21 Å (Hf–B, the film's atom first); contacts within 1.17 times their covalent radii and 0.7 Å of both atoms' shortest: Hf–B 34.8 per nm² at 2.21–2.91 Å", "structure": {"cell_A": [[9.792, 0.0, 0.0], [-4.896, 8.805, 0.0], [0.0, 0.0, 40.32]], "symbols": "B B B B B B B B B B B B B B B B B B B B B B B B B B B B B B B B B B B B B B B B B B B B B B B B B B B B B B B B B B B B B B B B B B B B B B B B B B B B B B B B B B B B B B B B B B B B B B B B B B B B B B B B B B B B B B B B B B B B B B B B B B B B B B B B B B B B B B B B B B B B B B B B B B B B B B B B B B B B B B B B B B B B B B B B B B B B B B B B B B B B B B B B B B B B B B B B S Hf Hf S Hf Hf S Hf Hf S Hf Hf S Hf Hf S Hf Hf S Hf Hf S Hf Hf S Hf Hf S Hf Hf S Hf Hf S Hf Hf S Hf Hf S Hf Hf S Hf Hf S Hf Hf S Hf Hf S Hf Hf", "substrate_atoms": 192, "positions_from_the_learned_potential_A": [[2.45, 1.08, 6.99], [2.45, 2.67, 7.04], [0.9, 1.88, 7.42], [-0.9, 1.88, 7.43], [1.56, 0.41, 8.28], [3.34, 0.41, 8.29], [-1.57, 3.31, 8.35], [1.57, 3.31, 8.35], [-1.0, 1.84, 9.22], [1.01, 1.84, 9.22], [2.45, 0.91, 9.7], [2.45, 2.69, 9.79], [0.0, 2.36, 10.82], [0.0, 4.17, 10.92], [-1.44, 3.22, 11.4], [1.44, 3.22, 11.4], [-0.87, 1.75, 12.25], [0.87, 1.75, 12.25], [3.32, 0.25, 12.33], [1.58, 0.25, 12.33], [1.44, 3.18, 13.17], [-1.44, 3.18, 13.17], [0.0, 2.24, 13.68], [-0.0, 4.02, 13.77], [2.45, 3.74, 14.82], [-0.0, 1.12, 14.91], [3.45, 0.18, 15.42], [1.44, 0.18, 15.42], [1.58, 3.11, 16.26], [-1.58, 3.11, 16.26], [0.87, 1.61, 16.34], [-0.87, 1.61, 16.34], [1.44, 0.14, 17.19], [3.45, 0.14, 17.19], [2.44, 3.59, 17.66], [-0.0, 1.01, 17.76], [2.42, 0.63, 18.83], [2.43, 2.41, 18.84], [1.0, 1.54, 19.39], [3.88, 1.47, 19.34], [1.54, 0.1, 20.33], [3.27, 0.06, 20.37], [-1.62, 2.99, 20.29], [1.62, 2.99, 20.28], [3.99, 1.52, 21.09], [0.93, 1.57, 21.14], [2.36, 0.79, 21.78], [2.72, 2.56, 21.65], [0.0, 5.48, 6.99], [0.0, 7.08, 7.04], [-1.55, 6.28, 7.42], [-3.35, 6.28, 7.43], [-0.89, 4.81, 8.28], [0.89, 4.81, 8.29], [-4.02, 7.72, 8.35], [-0.87, 7.72, 8.35], [-3.45, 6.24, 9.22], [-1.44, 6.24, 9.22], [-0.0, 5.31, 9.7], [-0.0, 7.1, 9.79], [-2.45, 6.77, 10.82], [-2.45, 8.57, 10.92], [-3.89, 7.62, 11.4], [-1.0, 7.62, 11.4], [-3.32, 6.16, 12.25], [-1.58, 6.16, 12.25], [0.87, 4.65, 12.33], [-0.87, 4.65, 12.33], [-1.0, 7.58, 13.17], [-3.89, 7.58, 13.17], [-2.45, 6.64, 13.68], [-2.45, 8.43, 13.77], [-0.0, 8.14, 14.82], [-2.45, 5.53, 14.91], [1.0, 4.58, 15.42], [-1.0, 4.58, 15.42], [-0.87, 7.52, 16.26], [-4.03, 7.52, 16.26], [-1.58, 6.01, 16.34], [-3.32, 6.01, 16.34], [-1.0, 4.54, 17.19], [1.0, 4.54, 17.19], [-0.0, 7.99, 17.69], [-2.45, 5.4, 17.77], [-0.0, 5.12, 18.81], [-0.0, 6.92, 18.96], [-1.44, 5.96, 19.43], [1.44, 5.96, 19.43], [-0.87, 4.45, 20.2], [0.87, 4.46, 20.2], [-4.03, 7.35, 20.38], [-0.89, 7.35, 20.43], [1.52, 5.83, 21.27], [-1.52, 5.83, 21.28], [0.01, 4.82, 21.6], [-0.0, 6.74, 21.85], [7.34, 1.08, 6.99], [7.35, 2.67, 7.04], [5.79, 1.88, 7.42], [4.0, 1.88, 7.43], [6.45, 0.41, 8.28], [8.23, 0.41, 8.29], [3.32, 3.31, 8.35], [6.47, 3.31, 8.35], [3.89, 1.84, 9.22], [5.9, 1.84, 9.22], [7.34, 0.91, 9.7], [7.34, 2.69, 9.79], [4.9, 2.36, 10.82], [4.9, 4.17, 10.92], [3.45, 3.22, 11.4], [6.34, 3.22, 11.4], [4.03, 1.75, 12.25], [5.77, 1.75, 12.25], [8.22, 0.25, 12.33], [6.47, 0.25, 12.33], [6.34, 3.18, 13.17], [3.45, 3.18, 13.17], [4.9, 2.24, 13.68], [4.9, 4.02, 13.77], [7.34, 3.74, 14.82], [4.9, 1.12, 14.91], [8.35, 0.18, 15.42], [6.34, 0.18, 15.42], [6.47, 3.11, 16.26], [3.32, 3.11, 16.26], [5.77, 1.61, 16.34], [4.03, 1.61, 16.34], [6.34, 0.14, 17.19], [8.35, 0.14, 17.19], [7.35, 3.59, 17.66], [4.9, 0.98, 17.78], [7.37, 0.63, 18.83], [7.36, 2.42, 18.84], [5.91, 1.47, 19.34], [8.79, 1.54, 19.39], [6.52, 0.06, 20.37], [8.25, 0.1, 20.34], [3.36, 2.96, 20.15], [6.43, 2.96, 20.15], [8.86, 1.57, 21.15], [5.79, 1.52, 21.09], [7.43, 0.79, 21.78], [7.06, 2.56, 21.66], [4.9, 5.48, 6.99], [4.9, 7.08, 7.04], [3.34, 6.28, 7.42], [1.55, 6.28, 7.43], [4.01, 4.81, 8.28], [5.78, 4.81, 8.29], [0.88, 7.72, 8.35], [4.02, 7.72, 8.35], [1.44, 6.24, 9.22], [3.46, 6.24, 9.22], [4.9, 5.31, 9.7], [4.9, 7.1, 9.79], [2.45, 6.77, 10.82], [2.45, 8.57, 10.92], [1.0, 7.62, 11.4], [3.89, 7.62, 11.4], [1.58, 6.16, 12.25], [3.32, 6.16, 12.25], [5.77, 4.65, 12.33], [4.03, 4.65, 12.33], [3.89, 7.58, 13.17], [1.0, 7.58, 13.17], [2.45, 6.64, 13.68], [2.45, 8.43, 13.77], [4.9, 8.14, 14.82], [2.45, 5.53, 14.91], [5.9, 4.58, 15.42], [3.89, 4.58, 15.42], [4.03, 7.52, 16.26], [0.87, 7.52, 16.26], [3.32, 6.01, 16.34], [1.58, 6.01, 16.34], [3.89, 4.54, 17.19], [5.9, 4.54, 17.19], [4.9, 8.02, 17.67], [2.45, 5.4, 17.76], [4.9, 5.14, 18.74], [4.89, 6.93, 18.91], [3.45, 5.97, 19.35], [6.34, 5.97, 19.35], [4.05, 4.45, 20.11], [5.74, 4.45, 20.11], [0.89, 7.35, 20.43], [4.03, 7.36, 20.38], [6.4, 5.82, 21.07], [3.38, 5.82, 21.07], [4.89, 4.86, 21.59], [4.89, 6.57, 21.8], [-3.27, 7.22, 33.33], [-1.64, 8.23, 31.77], [1.63, 0.43, 29.36], [-3.29, 7.33, 27.59], [1.61, 0.4, 25.76], [-1.58, 8.04, 23.31], [-0.01, 7.22, 33.33], [1.63, 8.23, 31.77], [4.89, 0.43, 29.36], [-0.0, 7.33, 27.57], [4.89, 0.43, 25.7], [1.56, 8.04, 23.31], [3.26, 7.22, 33.33], [4.89, 8.23, 31.77], [8.15, 0.43, 29.36], [3.27, 7.32, 27.59], [8.18, 0.39, 25.77], [4.9, 8.67, 22.76], [3.26, 1.35, 33.33], [4.89, 2.36, 31.77], [3.26, 3.37, 29.36], [3.26, 1.42, 27.54], [3.27, 3.37, 25.82], [4.88, 2.48, 23.23], [6.52, 1.35, 33.33], [8.16, 2.36, 31.77], [6.52, 3.37, 29.36], [6.52, 1.42, 27.55], [6.51, 3.38, 25.83], [8.24, 2.49, 23.57], [-0.01, 1.35, 33.33], [1.63, 2.36, 31.77], [-0.0, 3.37, 29.36], [-0.0, 1.39, 27.59], [-0.01, 3.34, 26.0], [1.52, 2.51, 23.56], [4.89, 4.29, 33.33], [6.52, 5.3, 31.77], [4.89, 6.3, 29.36], [4.89, 4.4, 27.57], [4.89, 6.38, 25.76], [6.5, 5.19, 23.37], [-1.64, 4.29, 33.33], [-0.0, 5.3, 31.77], [-1.64, 6.3, 29.36], [-1.66, 4.38, 27.62], [-1.7, 6.32, 25.87], [-0.03, 5.3, 23.74], [1.62, 4.29, 33.33], [3.26, 5.3, 31.77], [1.63, 6.3, 29.36], [1.65, 4.38, 27.62], [1.69, 6.31, 25.87], [3.27, 5.19, 23.37]], "relaxed_positions_A": [[2.45, 1.08, 6.99], [2.45, 2.67, 7.04], [0.9, 1.88, 7.42], [-0.9, 1.88, 7.43], [1.56, 0.41, 8.28], [3.34, 0.41, 8.29], [-1.57, 3.31, 8.35], [1.57, 3.31, 8.35], [-1.0, 1.84, 9.22], [1.01, 1.84, 9.22], [2.45, 0.91, 9.7], [2.45, 2.69, 9.79], [0.0, 2.36, 10.82], [0.0, 4.17, 10.92], [-1.44, 3.22, 11.4], [1.44, 3.22, 11.4], [-0.87, 1.75, 12.25], [0.87, 1.75, 12.25], [3.32, 0.25, 12.33], [1.58, 0.25, 12.33], [1.44, 3.18, 13.17], [-1.44, 3.18, 13.17], [0.0, 2.24, 13.68], [0.0, 4.02, 13.77], [2.45, 3.74, 14.82], [0.0, 1.12, 14.91], [3.45, 0.18, 15.42], [1.44, 0.18, 15.42], [1.58, 3.11, 16.26], [-1.58, 3.11, 16.26], [0.87, 1.61, 16.34], [-0.87, 1.61, 16.34], [1.44, 0.14, 17.19], [3.45, 0.14, 17.19], [2.45, 3.59, 17.68], [-0.0, 0.99, 17.78], [2.43, 0.67, 18.86], [2.44, 2.45, 18.89], [1.01, 1.55, 19.43], [3.88, 1.49, 19.4], [1.56, 0.1, 20.33], [3.28, 0.07, 20.38], [-1.61, 3.0, 20.33], [1.61, 3.0, 20.33], [3.97, 1.53, 21.17], [0.95, 1.58, 21.2], [2.35, 0.72, 21.8], [2.64, 2.52, 21.72], [0.0, 5.48, 6.99], [0.0, 7.08, 7.04], [-1.55, 6.28, 7.42], [-3.35, 6.28, 7.43], [-0.89, 4.81, 8.28], [0.89, 4.81, 8.29], [-4.02, 7.72, 8.35], [-0.87, 7.72, 8.35], [-3.45, 6.24, 9.22], [-1.44, 6.24, 9.22], [-0.0, 5.31, 9.7], [-0.0, 7.1, 9.79], [-2.45, 6.77, 10.82], [-2.45, 8.57, 10.92], [-3.89, 7.62, 11.4], [-1.0, 7.62, 11.4], [-3.32, 6.16, 12.25], [-1.58, 6.16, 12.25], [0.87, 4.65, 12.33], [-0.87, 4.65, 12.33], [-1.0, 7.58, 13.17], [-3.89, 7.58, 13.17], [-2.45, 6.64, 13.68], [-2.45, 8.43, 13.77], [0.0, 8.14, 14.82], [-2.45, 5.53, 14.91], [1.0, 4.58, 15.42], [-1.0, 4.58, 15.42], [-0.87, 7.52, 16.26], [-4.03, 7.52, 16.26], [-1.58, 6.01, 16.34], [-3.32, 6.01, 16.34], [-1.0, 4.54, 17.19], [1.0, 4.54, 17.19], [-0.0, 8.0, 17.7], [-2.45, 5.38, 17.78], [-0.0, 5.13, 18.84], [-0.0, 6.92, 18.98], [-1.45, 5.95, 19.48], [1.44, 5.96, 19.47], [-0.86, 4.47, 20.25], [0.87, 4.47, 20.24], [-4.03, 7.37, 20.38], [-0.88, 7.36, 20.44], [1.51, 5.85, 21.29], [-1.51, 5.85, 21.31], [0.02, 4.85, 21.68], [0.0, 6.78, 21.88], [7.34, 1.08, 6.99], [7.35, 2.67, 7.04], [5.79, 1.88, 7.42], [4.0, 1.88, 7.43], [6.45, 0.41, 8.28], [8.23, 0.41, 8.29], [3.32, 3.31, 8.35], [6.47, 3.31, 8.35], [3.89, 1.84, 9.22], [5.9, 1.84, 9.22], [7.34, 0.91, 9.7], [7.34, 2.69, 9.79], [4.9, 2.36, 10.82], [4.9, 4.17, 10.92], [3.45, 3.22, 11.4], [6.34, 3.22, 11.4], [4.03, 1.75, 12.25], [5.77, 1.75, 12.25], [8.22, 0.25, 12.33], [6.47, 0.25, 12.33], [6.34, 3.18, 13.17], [3.45, 3.18, 13.17], [4.9, 2.24, 13.68], [4.9, 4.02, 13.77], [7.34, 3.74, 14.82], [4.9, 1.12, 14.91], [8.35, 0.18, 15.42], [6.34, 0.18, 15.42], [6.47, 3.11, 16.26], [3.32, 3.11, 16.26], [5.77, 1.61, 16.34], [4.03, 1.61, 16.34], [6.34, 0.14, 17.19], [8.35, 0.14, 17.19], [7.35, 3.59, 17.68], [4.9, 0.97, 17.79], [7.36, 0.67, 18.86], [7.36, 2.45, 18.89], [5.91, 1.49, 19.4], [8.78, 1.55, 19.44], [6.51, 0.07, 20.38], [8.24, 0.1, 20.34], [3.36, 2.97, 20.25], [6.43, 2.97, 20.25], [8.85, 1.57, 21.2], [5.82, 1.53, 21.16], [7.44, 0.72, 21.81], [7.14, 2.51, 21.73], [4.9, 5.48, 6.99], [4.9, 7.08, 7.04], [3.34, 6.28, 7.42], [1.55, 6.28, 7.43], [4.01, 4.81, 8.28], [5.78, 4.81, 8.29], [0.88, 7.72, 8.35], [4.02, 7.72, 8.35], [1.44, 6.24, 9.22], [3.46, 6.24, 9.22], [4.9, 5.31, 9.7], [4.9, 7.1, 9.79], [2.45, 6.77, 10.82], [2.45, 8.57, 10.92], [1.0, 7.62, 11.4], [3.89, 7.62, 11.4], [1.58, 6.16, 12.25], [3.32, 6.16, 12.25], [5.77, 4.65, 12.33], [4.03, 4.65, 12.33], [3.89, 7.58, 13.17], [1.0, 7.58, 13.17], [2.45, 6.64, 13.68], [2.45, 8.43, 13.77], [4.9, 8.14, 14.82], [2.45, 5.53, 14.91], [5.9, 4.58, 15.42], [3.89, 4.58, 15.42], [4.03, 7.52, 16.26], [0.87, 7.52, 16.26], [3.32, 6.01, 16.34], [1.58, 6.01, 16.34], [3.89, 4.54, 17.19], [5.9, 4.54, 17.19], [4.9, 8.01, 17.69], [2.45, 5.38, 17.78], [4.9, 5.13, 18.8], [4.9, 6.92, 18.93], [3.45, 5.96, 19.4], [6.34, 5.96, 19.4], [4.04, 4.47, 20.21], [5.75, 4.47, 20.21], [0.88, 7.36, 20.44], [4.03, 7.37, 20.38], [6.39, 5.87, 21.14], [3.39, 5.88, 21.15], [4.89, 4.93, 21.7], [4.89, 6.68, 21.83], [-3.26, 7.33, 33.45], [-1.63, 8.34, 31.9], [1.63, 0.54, 29.48], [-3.28, 7.42, 27.71], [1.62, 0.49, 25.9], [-1.56, 8.15, 23.48], [-0.0, 7.33, 33.45], [1.63, 8.34, 31.9], [4.9, 0.54, 29.48], [0.0, 7.44, 27.71], [4.9, 0.56, 25.83], [1.55, 8.14, 23.46], [3.26, 7.33, 33.45], [4.9, 8.34, 31.9], [8.16, 0.54, 29.48], [3.28, 7.42, 27.7], [8.17, 0.5, 25.9], [4.98, 8.71, 23.08], [3.26, 1.46, 33.45], [4.9, 2.47, 31.9], [3.27, 3.47, 29.48], [3.28, 1.53, 27.67], [3.28, 3.49, 25.95], [4.9, 2.63, 23.38], [6.53, 1.46, 33.45], [8.16, 2.47, 31.9], [6.53, 3.47, 29.48], [6.52, 1.53, 27.67], [6.53, 3.5, 25.95], [8.23, 2.58, 23.69], [-0.0, 1.46, 33.45], [1.63, 2.47, 31.9], [0.0, 3.47, 29.48], [0.0, 1.49, 27.71], [0.0, 3.46, 26.09], [1.56, 2.57, 23.7], [4.9, 4.39, 33.45], [6.53, 5.4, 31.9], [4.9, 6.41, 29.48], [4.9, 4.5, 27.69], [4.89, 6.48, 25.9], [6.5, 5.39, 23.54], [-1.63, 4.39, 33.45], [0.0, 5.4, 31.9], [-1.63, 6.41, 29.48], [-1.65, 4.49, 27.75], [-1.66, 6.42, 26.01], [-0.05, 5.35, 23.82], [1.63, 4.39, 33.45], [3.27, 5.4, 31.9], [1.63, 6.41, 29.48], [1.66, 4.49, 27.75], [1.65, 6.41, 25.99], [3.28, 5.36, 23.54]], "largest_force_eV_per_A": 0.066}, "notes_on_the_results": {"warnings": ["The slab of B carries a field, by which its levels are put 0.21 eV lower at the interface than in its middle. The values are less sure for that.", "Alone, the slab of B has states deep in its gap, as a face that isn't fully reconstructed does. Its bare levels, the dipole and the work may therefore be far from a real surface's, and so may the line-up where the crystals hardly bond.", "Alone, the slab of B has rearranged, moving an atom of B by 1.9 Å. Its bare levels are that slab's, and the work is measured against it.", "The method joins the film to the table's slab again only where under 0.5 J/m² of work is left, so this joined cell is the search's own, and may not be the lowest. A lower one would have a higher work, and could have another line-up and dipole.", "The comparison with measurements had each search's own bare slabs and joined cell, so it doesn't test a work that is found this way."], "why_null": "Values of bare_work_function_eV and interface_dipole_eV that aren't known to be sound are left out."}, "run_times": ["structure search with the learned potential PET-MAD and D3 (246 atoms): 498 s on 16 vCPUs (Intel Xeon).", "r²SCAN+rVV10 potentials and edges of a bulk crystal in our DFT code (12 atoms): 4 s on 16 vCPUs (AMD EPYC).", "HSE06 band edges of a bulk crystal in our DFT code (12 atoms): 7 s on 16 vCPUs (Intel Xeon).", "r²SCAN+rVV10 relaxation of a slab in our DFT code, 3 runs (54 to 246 atoms): 43 to 1,095 s each on 16 vCPUs (Intel Xeon).", "r²SCAN+rVV10 single point of a slab in our DFT code, 3 runs (54 to 246 atoms): 65 to 451 s each on 16 vCPUs (Intel Xeon).", "r²SCAN+rVV10 single point of the table's slab in our DFT code (192 atoms): 206 s on 16 vCPUs (Intel Xeon).", "HSE06 band edges of B, at listed points and over the zone, in our DFT code (12 atoms): 10 s on 16 vCPUs (AMD EPYC)."]}